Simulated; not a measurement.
{"formula": "Ti6AuAl5", "space_group": "P2/m", "property": "plasma frequency and Fermi velocity", "method": {"name": "r²SCAN", "program": "The DFT code and BoltzTraP2 26.3.1", "known_error": "In our tests on 28 metals, its plasma frequencies missed the measured ones by 13% in the median and were mostly too high, most of all in the magnets Fe and FeSn, at 1.7 and 2.6 times the measured."}, "notes": ["BoltzTraP2 interpolated the bands from 8607 irreducible k-points. The sums over the Fermi surface are at 300 K, without spin–orbit coupling. The plasma frequency is Drude's, unscreened. All electrons are taken to have one mean free path λ, which isn't calculated. Correlations that make electrons heavier are left out.", "These are the figures of the magnetic order that is given, and can change much with that order.", "The remaining notes are on the crystal's structure and ground state.", "r²SCAN can give a metal moments that are too large, or that the real one lacks, and can choose the wrong order."], "values": {"plasma_frequency_eV": 2.34, "rms_fermi_velocity_1e5_m_per_s": 2.43, "resistivity_times_mean_free_path_1e-16_ohm_m2": 24.4, "lowest_plasma_frequency_eV": 2.13, "highest_plasma_frequency_eV": 2.6, "resistivity_times_mean_free_path_along_best_axis_1e-16_ohm_m2": 21.1, "resistivity_times_mean_free_path_along_worst_axis_1e-16_ohm_m2": 29.2}, "structure": {"cell": {"a": 5.021, "b": 5.565, "c": 6.972, "beta": 92.95}, "sites": [["Ti", "2i", 0, 0.2513, 0], ["Ti", "4o", 0.3254, 0.2481, 0.3377], ["Au", "1d", 0.5, 0, 0], ["Al", "1e", 0.5, 0.5, 0], ["Al", "2m", 0.1733, 0, 0.6727], ["Al", "2n", 0.1685, 0.5, 0.6673]], "relaxed_in": "r²SCAN", "starting_structure": "a guess, made by putting other elements into another crystal's structure, and relaxing or resizing it with learned potentials"}, "ground_state": {"method": "r²SCAN", "program": "dft", "energy_above_hull_meV_per_atom": 0, "magnetic_order": "antiferromagnetic"}, "notes_on_the_results": {"notes": ["The plasma frequency is 2.60 eV at 2° from [101], 2.28 along b and 2.13 at 17° from [10−1], with a root mean square of 2.34. On their own k-mesh, these sums have 0.58 states per eV and atom at the Fermi level.", "The resistivity times λ is 21.1 × 10⁻¹⁶ Ω m² along [101], 24.2 along b and 29.2 at 17° from [10−1], with a harmonic mean of 24.4."]}, "run_times": {"this_property": ["r²SCAN single point with band energies, 35 runs (24 atoms, 240 k-points, spin-polarised): from 81 s (bands at 63 k-points) to 3.8 min (bands at 366 k-points) on 16 vCPUs (AMD EPYC), summing to 91 min.", "BoltzTraP2, band interpolation and Boltzmann transport, 4 runs (24 atoms): from 4 s (20 bands, 156 irreducible k-points) to 12 s (22 bands, 1,096 irreducible k-points) on 4 vCPUs (AMD EPYC), summing to 27 s.", "BoltzTraP2, band interpolation and Boltzmann transport, 2 runs (24 atoms, 22 bands): 32 s (3,245 irreducible k-points) and 4.3 min (8,607 irreducible k-points) on 32 vCPUs (AMD EPYC).", "Together these used 27 vCPU-hours."]}}